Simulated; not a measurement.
{"formula": "Rh2AuZn3", "space_group": "Cmmm", "property": "plasma frequency and Fermi velocity", "method": {"name": "r²SCAN", "program": "The DFT code and BoltzTraP2 26.3.1", "known_error": "In our tests on 28 metals, its plasma frequencies missed the measured ones by 13% in the median and were mostly too high, most of all in the magnets Fe and FeSn, at 1.7 and 2.6 times the measured."}, "notes": ["BoltzTraP2 interpolated the bands from 399 irreducible k-points. The sums over the Fermi surface are at 300 K, without spin–orbit coupling. The plasma frequency is Drude's, unscreened. All electrons are taken to have one mean free path λ, which isn't calculated. Correlations that make electrons heavier are left out."], "caution": "The crystal's structure or ground state is in some doubt; see the notes after the results.", "values": {"plasma_frequency_eV": 4.67, "rms_fermi_velocity_1e5_m_per_s": 8.37, "resistivity_times_mean_free_path_1e-16_ohm_m2": 20.0, "lowest_plasma_frequency_eV": 4.33, "highest_plasma_frequency_eV": 5.04, "resistivity_times_mean_free_path_along_best_axis_1e-16_ohm_m2": 17.1, "resistivity_times_mean_free_path_along_worst_axis_1e-16_ohm_m2": 22.5}, "structure": {"cell": {"a": 4.2, "b": 12.633, "c": 3.153}, "sites": [["Rh", "4i", 0, 0.3384, 0], ["Au", "2a", 0, 0, 0], ["Zn", "2c", 0.5, 0, 0.5], ["Zn", "4j", 0, 0.1761, 0.5]], "relaxed_in": "r²SCAN", "starting_structure": "a guess, made by putting other elements into another crystal's structure, and relaxing or resizing it with learned potentials"}, "ground_state": {"method": "r²SCAN", "program": "dft", "energy_above_hull_meV_per_atom": 0, "magnetic_order": "none"}, "notes_on_the_results": {"notes": ["The plasma frequency is 5.04 eV along a, 4.61 along b and 4.33 along c, with a root mean square of 4.67. On their own k-mesh, these sums have 0.17 states per eV and atom at the Fermi level.", "The resistivity times λ is 17.1 × 10⁻¹⁶ Ω m² along a, 21.1 along b and 22.5 along c, with a harmonic mean of 20.0.", "The remaining notes are on the crystal's structure and ground state.", "Learned potentials relaxed some other structures of this formula and put them higher, and DFT didn't calculate them, so one may still be lower."]}, "run_times": {"this_property": ["r²SCAN single point with band energies, 2 runs (6 atoms, 560 k-points): 19 s (bands at 152 k-points) and 25 s (bands at 320 k-points) on 4 vCPUs (AMD EPYC).", "r²SCAN single point with band energies (6 atoms, 560 k-points, bands at 399 k-points): 8 s on 16 vCPUs (AMD EPYC).", "BoltzTraP2, band interpolation and Boltzmann transport, 2 runs (6 atoms): 8 s (4 bands, 399 irreducible k-points) and 11 s (5 bands, 152 irreducible k-points) on 4 vCPUs.", "Together these used 6.3 vCPU-minutes."]}}